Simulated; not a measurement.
{"material": "Pm-3m ZrRu(110) on Fm-3m MnO(100)", "family": "metals on semiconductors and insulators", "design": {"substrate": "MnO", "film": "ZrRu", "fit": 1}, "method": "One abrupt interface between two stoichiometric slabs in vacuum, at 0 K, with the film strained to the substrate. Indices are on the axes of each space group's standard setting. Each crystal was relaxed beforehand in r²SCAN+rVV10 in VASP. The learned potential PET-MAD ranked its faces and endings, and with D3 chose the arrangement, and but for magnetic metals and some other magnets set the film's thinning and inner displacements and each slab's far face, which DFT holds as they are. r²SCAN+rVV10 in our DFT code (PAW, 480 eV, dipole correction) relaxed up to 6 Å on each side of the interface, and the same atoms of each slab alone, for up to three pairs of endings. The values are those of the pair with the highest work of separation less the cost of its two cuts, which is the potential's less what the bare slabs gain in DFT. Band edges are those of the unstrained bulk crystals in HSE06, plus any spin–orbit shift from r²SCAN in VASP, lined up by the atoms' potentials in each slab's middle, and followed to the interface along any field there.", "check_against_measurements": {"summary": "The barriers were compared with published measurements on 249 pairs, whatever face was measured and with a pair's two barriers related by its measured gap, and were 0.45 eV off for electrons and 0.53 for holes (root mean square), with the largest misses on wide gaps. Their differences between two substrates under one metal beat predicting none, though for electrons only narrowly without the gaps of over 5 eV, but those between two metals on one substrate didn't: they were 0.44 eV off against 0.38, though 70% of those measured at 0.2 eV or more had the right sign. The works were compared with those of 62 pairs, mostly from liquid drops on ceramics or glass and then raised by 28% (the median by which the solid metals' calculated surface energies exceed their liquids' measured surface tensions), and were 0.76 J/m² too high on average, most of all on nitrides, SiC and diamond, and their differences were worse than predicting none (1.04 against 0.54 J/m²). The dipole is unchecked. Where two metals' barriers were calculated to differ by 0.65 eV or more, the measured difference was typically a third of that, so a ranking of metals is the calculation's, and may not hold in real contacts. The 25 electron barriers that were calculated at 0.6 eV or less, with 1.5 eV or more for holes, were 0.5 eV too low on average. About a fifth of the library was added after this comparison: most of its magnets, ordered alloys and semimetals, every crystal of over 24 atoms, and those with Pr, Nd or a noble gas. Eleven electron barriers with those metals, seven of them Cr's, were then 0.77 eV off, or 0.43 without Cr on BN, which was 2.2 eV too low. Three more were stopped unfinished.", "properties": {"electron barrier": {"bar": "missed, with an error in a change of substrate of 0.63 eV, against a bar of 0.40 and 1.31 for predicting no change", "least_change_taken_as_resolved": "0.65 eV"}, "hole barrier": {"bar": "missed, with an error in a change of substrate of 0.80 eV, against a bar of 0.40 and 1.71 for predicting no change", "least_change_taken_as_resolved": "0.8 eV"}}, "failed": {"a barrier's change between two metals on one substrate": "an error of 0.44 eV, against a bar of 0.40 and 0.38 for predicting no change", "work of separation": "an error in a change of 1.04 J/m², against a bar of 0.45 and 0.54 for predicting no change"}}, "known_limit": "Against measurements of liquid metals on crystals with a gap, this method's works of separation did worse than predicting no change. They are those of ideal, clean faces, and can be many times the measured ones, above all on diamond, SiC and nitrides. Our DFT code often warns that a k-mesh, which is shifted off Γ, lacks the crystal's symmetry. For 107 bulk crystals with that warning, the HSE06 gaps were within 0.1 eV of VASP's. Its effect on the slabs is untested.", "warnings": ["HSE06 can miss a magnet's gap by over 1 eV. It makes those of iron(III)'s and chromium(III)'s oxides too wide, and those of manganese(II)'s compounds too narrow.", "Nothing tests how far the two crystals would react in time, or whether this interface could be grown. Other faces, endings or oxygen contents can give very different values."], "substrate": {"formula": "MnO", "space_group": "Fm-3m", "lattice_lengths_A": [4.399, 4.399, 4.399], "face": "(100)", "cells_in_the_ending": 1, "outer_planes_before_relaxing": "Mn₂O₂, Mn₂O₂ at 2.2 Å", "on_the_relaxed_bare_face": "each element's outermost atom lies at a depth of 0.0 Å for O and 0.0 Å for Mn", "space_group_note": "The group is that without the spins. The cell was relaxed in a magnetic order of lower symmetry.", "hse06_gap_eV": 3.01, "r2scan_rvv10_gap_without_spin_orbit_coupling_eV": 1.68, "spin_orbit_coupling_included": false, "bare_ionisation_energy_eV": 5.03, "bare_electron_affinity_eV": 2.02}, "film": {"formula": "ZrRu", "space_group": "Pm-3m", "lattice_lengths_A": [3.254, 3.254, 3.254], "face": "(110)", "cells_in_the_ending": 1, "outer_planes_before_relaxing": "ZrRu, ZrRu at 2.3 Å", "on_the_relaxed_bare_face": "each element's outermost atom lies at a depth of 0.0 Å for Zr and 0.2 Å for Ru", "note": "The lattice lengths are the unstrained crystal's, and the bare levels the strained film's.", "bare_work_function_eV": 4.36}, "fit": "4 cells of ZrRu(110) on 3 of MnO(100), with [001] along [011], in 58.0 Å² and 148 atoms; the film is strained by +0.4% and −3.5% in the plane and +0.8% along its normal", "values": {"electron_barrier_eV": 0.81, "hole_barrier_eV": 2.2, "work_of_separation_J_per_m2": 2.37, "shortest_distance_across_A": 2.17, "interface_dipole_eV": 1.53}, "standard_errors": {}, "definitions": {"electron_barrier_eV": "The substrate's conduction edge less the Fermi level.", "hole_barrier_eV": "The Fermi level less the substrate's valence edge.", "work_of_separation_J_per_m2": "The energy to part the interface into two relaxed slabs, with the film still strained.", "shortest_distance_across_A": "The shortest distance between an atom of the substrate and one of the film.", "interface_dipole_eV": "How far joining raises the film's levels against the substrate's, from where a common vacuum level puts them."}, "search": ["the learned potential PET-MAD, with D3's dispersion, relaxed 32 placings, and has a work of separation of 1.76 J/m² for this one", "MnO ends, before relaxing and in one cell of its face, in Mn₂O₂, Mn₂O₂ at 2.2 Å", "ZrRu ends, before relaxing and in one cell of its face, in ZrRu, ZrRu at 2.3 Å", "the potential has no spin, and was given Mg in place of Mn", "in the search, magnetic MnO kept its bulk's structure throughout"], "other_endings": [], "bonding": "shortest distance across 2.17 Å (Zr–O, the film's atom first); contacts within 1.17 times their covalent radii and 0.7 Å of both atoms' shortest: Zr–O 6.9 per nm² at 2.17–2.31 Å, Ru–Mn 10.3 per nm² at 2.56–3.08 Å", "magnetism": ["bulk MnO is antiferromagnetic, with 4.4 µB on Mn, which came lowest from 3 collinear starts in VASP's r²SCAN before it was relaxed, by 50 meV for each magnetic atom; longer and non-collinear orders weren't tried, and the real crystal's may differ", "in our DFT code's spheres, which differ from VASP's, its magnetic atoms nearest the interface have 3.8 to 4.1 µB on Mn, against 4.1 µB on Mn at the bare face; inside the slab they have 4.1 to 4.2 µB on Mn", "MnO's cells are counted as magnetic ones, and its slab's moments needn't cancel", "with spins started as in the bulk, the joined cell has 0.0 µB, and its parts 0.0"], "moments_of_the_structures_atoms_bohr_magnetons": [4.16, 0.04, -4.16, -0.04, 4.16, -0.01, -4.16, 0.01, 4.16, 0.0, -4.16, -0.0, 4.16, -0.0, -4.16, 0.0, 4.16, -0.0, -4.16, -0.0, 4.12, -0.0, -4.16, -0.0, 4.12, -0.0, -4.13, -0.0, 4.14, -0.01, -3.94, -0.0, 3.8, -0.01, -3.82, 0.04, 4.16, 0.04, -4.16, -0.04, 4.16, -0.01, -4.16, 0.01, 4.16, 0.0, -4.16, -0.0, 4.16, -0.0, -4.16, 0.0, 4.16, 0.0, -4.16, 0.0, 4.16, -0.0, -4.12, 0.0, 4.11, 0.0, -4.12, 0.0, 3.94, 0.0, -4.14, 0.01, 4.08, -0.03, -3.81, 0.01, 4.16, 0.04, -4.16, -0.04, 4.16, -0.01, -4.16, 0.01, 4.16, 0.0, -4.16, -0.0, 4.16, -0.0, -4.16, 0.0, 4.16, 0.0, -4.16, -0.0, 4.16, 0.0, -4.16, 0.0, 4.13, -0.0, -4.11, 0.0, 4.14, -0.01, -4.14, 0.01, 3.82, -0.04, -4.08, 0.03, -0.01, -0.01, 0.0, -0.01, 0.0, -0.05, 0.01, -0.05, 0.01, 0.11, -0.0, -0.0, 0.0, -0.02, -0.0, -0.01, -0.01, -0.04, 0.02, 0.03, 0.0, 0.01, -0.0, 0.01, -0.0, 0.05, -0.01, 0.05, -0.01, -0.11, -0.0, 0.0, -0.0, 0.02, 0.0, 0.01, 0.01, 0.04, -0.02, -0.03], "structure": {"cell_A": [[3.141, 0.0, 0.0], [0.0, 18.474, 0.0], [0.0, 0.0, 43.2]], "symbols": "Mn O Mn O Mn O Mn O Mn O Mn O Mn O Mn O Mn O Mn O Mn O Mn O Mn O Mn O Mn O Mn O Mn O Mn O Mn O Mn O Mn O Mn O Mn O Mn O Mn O Mn O Mn O Mn O Mn O Mn O Mn O Mn O Mn O Mn O Mn O Mn O Mn O Mn O Mn O Mn O Mn O Mn O Mn O Mn O Mn O Mn O Mn O Mn O Mn O Mn O Mn O Mn O Mn O Mn O Zr Ru Zr Ru Zr Ru Zr Ru Zr Ru Zr Ru Zr Ru Zr Ru Zr Ru Zr Ru Zr Ru Zr Ru Zr Ru Zr Ru Zr Ru Zr Ru Zr Ru Zr Ru Zr Ru Zr Ru", "substrate_atoms": 108, "positions_from_the_learned_potential_A": [[0.0, 5.66, 6.85], [1.57, 1.04, 6.85], [0.0, 2.58, 6.85], [1.57, 4.12, 6.85], [1.57, 1.1, 9.04], [0.0, 2.64, 9.04], [1.57, 4.18, 9.04], [0.0, 5.72, 9.04], [0.0, 2.7, 11.24], [1.57, 4.24, 11.24], [0.0, 5.78, 11.24], [1.57, 1.16, 11.24], [1.57, 4.3, 13.44], [0.0, 5.84, 13.44], [1.57, 1.23, 13.44], [0.0, 2.76, 13.44], [0.0, 5.91, 15.64], [1.57, 1.29, 15.64], [0.0, 2.83, 15.64], [1.57, 4.37, 15.64], [1.57, 1.35, 17.84], [0.0, 2.89, 17.84], [1.57, 4.43, 17.84], [0.0, 5.97, 17.84], [0.0, 2.95, 20.04], [1.57, 4.49, 20.04], [0.0, 6.03, 20.04], [1.57, 1.41, 20.04], [1.57, 4.56, 22.23], [0.0, 6.1, 22.23], [1.57, 1.48, 22.23], [0.0, 3.02, 22.23], [0.0, 0.0, 24.43], [1.57, 1.54, 24.43], [0.0, 3.08, 24.43], [1.57, 4.62, 24.43], [0.0, 11.81, 6.85], [1.57, 7.2, 6.85], [0.0, 8.73, 6.85], [1.57, 10.27, 6.85], [1.57, 7.26, 9.04], [0.0, 8.8, 9.04], [1.57, 10.34, 9.04], [0.0, 11.88, 9.04], [0.0, 8.86, 11.24], [1.57, 10.4, 11.24], [0.0, 11.94, 11.24], [1.57, 7.32, 11.24], [1.57, 10.46, 13.44], [0.0, 12.0, 13.44], [1.57, 7.38, 13.44], [0.0, 8.92, 13.44], [0.0, 12.06, 15.64], [1.57, 7.45, 15.64], [0.0, 8.99, 15.64], [1.57, 10.53, 15.64], [1.57, 7.51, 17.84], [0.0, 9.05, 17.84], [1.57, 10.59, 17.84], [0.0, 12.13, 17.84], [0.0, 9.11, 20.04], [1.57, 10.65, 20.04], [0.0, 12.19, 20.04], [1.57, 7.57, 20.04], [1.57, 10.71, 22.23], [0.0, 12.25, 22.23], [1.57, 7.63, 22.23], [0.0, 9.17, 22.23], [0.0, 6.16, 24.43], [1.57, 7.7, 24.43], [0.0, 9.24, 24.43], [1.57, 10.78, 24.43], [0.0, 17.97, 6.85], [1.57, 13.35, 6.85], [0.0, 14.89, 6.85], [1.57, 16.43, 6.85], [1.57, 13.42, 9.04], [0.0, 14.96, 9.04], [1.57, 16.49, 9.04], [0.0, 18.03, 9.04], [0.0, 15.02, 11.24], [1.57, 16.56, 11.24], [0.0, 18.1, 11.24], [1.57, 13.48, 11.24], [1.57, 16.62, 13.44], [0.0, 18.16, 13.44], [1.57, 13.54, 13.44], [0.0, 15.08, 13.44], [0.0, 18.22, 15.64], [1.57, 13.6, 15.64], [0.0, 15.14, 15.64], [1.57, 16.68, 15.64], [1.57, 13.67, 17.84], [0.0, 15.21, 17.84], [1.57, 16.75, 17.84], [0.0, 18.29, 17.84], [0.0, 15.27, 20.04], [1.57, 16.81, 20.04], [0.0, 18.35, 20.04], [1.57, 13.73, 20.04], [1.57, 16.87, 22.23], [0.0, 18.41, 22.23], [1.57, 13.79, 22.23], [0.0, 15.33, 22.23], [0.0, 12.32, 24.43], [1.57, 13.86, 24.43], [0.0, 15.39, 24.43], [1.57, 16.93, 24.43], [1.58, 9.11, 36.35], [0.01, 6.8, 36.09], [1.58, 6.8, 34.01], [3.14, 9.11, 33.99], [1.57, 9.11, 31.66], [3.14, 6.8, 31.66], [1.57, 6.76, 29.34], [0.0, 9.11, 29.35], [1.57, 9.06, 27.01], [0.0, 6.8, 27.26], [1.58, 4.49, 36.35], [0.01, 2.18, 36.09], [1.58, 2.18, 34.01], [3.14, 4.49, 33.99], [1.57, 4.49, 31.66], [3.14, 2.18, 31.66], [1.57, 2.22, 29.29], [3.14, 4.49, 29.32], [1.57, 4.53, 26.79], [0.0, 2.19, 27.21], [1.58, 18.35, 36.35], [0.01, 16.03, 36.09], [1.58, 16.04, 34.01], [3.14, 18.34, 33.99], [1.57, 18.35, 31.66], [3.14, 16.04, 31.66], [1.57, 16.0, 29.34], [3.14, 18.35, 29.35], [1.57, 18.31, 27.01], [0.0, 16.04, 27.26], [1.58, 13.73, 36.35], [0.01, 11.41, 36.09], [1.58, 11.42, 34.01], [3.14, 13.72, 33.99], [1.57, 13.73, 31.66], [3.14, 11.42, 31.66], [1.57, 11.45, 29.29], [3.14, 13.73, 29.32], [1.57, 13.77, 26.8], [0.0, 11.43, 27.21]], "relaxed_positions_A": [[0.0, 5.66, 6.85], [1.57, 1.04, 6.85], [0.0, 2.58, 6.85], [1.57, 4.12, 6.85], [1.57, 1.1, 9.04], [0.0, 2.64, 9.04], [1.57, 4.18, 9.04], [0.0, 5.72, 9.04], [0.0, 2.7, 11.24], [1.57, 4.24, 11.24], [0.0, 5.78, 11.24], [1.57, 1.16, 11.24], [1.57, 4.3, 13.44], [0.0, 5.84, 13.44], [1.57, 1.23, 13.44], [0.0, 2.76, 13.44], [0.0, 5.91, 15.64], [1.57, 1.29, 15.64], [0.0, 2.83, 15.64], [1.57, 4.37, 15.64], [1.57, 1.35, 17.84], [0.0, 2.89, 17.84], [1.57, 4.43, 17.84], [0.0, 5.97, 17.84], [0.0, 3.05, 20.04], [1.57, 4.57, 20.06], [0.0, 6.06, 20.07], [1.57, 1.47, 19.99], [1.57, 4.66, 22.39], [0.0, 6.2, 22.46], [1.57, 1.6, 22.07], [0.0, 3.16, 22.21], [0.0, 0.3, 24.32], [1.57, 1.64, 24.09], [-0.0, 3.03, 24.42], [1.57, 4.48, 24.57], [0.0, 11.81, 6.85], [1.57, 7.2, 6.85], [0.0, 8.73, 6.85], [1.57, 10.27, 6.85], [1.57, 7.26, 9.04], [0.0, 8.8, 9.04], [1.57, 10.34, 9.04], [0.0, 11.88, 9.04], [0.0, 8.86, 11.24], [1.57, 10.4, 11.24], [0.0, 11.94, 11.24], [1.57, 7.32, 11.24], [1.57, 10.46, 13.44], [0.0, 12.0, 13.44], [1.57, 7.38, 13.44], [0.0, 8.92, 13.44], [0.0, 12.06, 15.64], [1.57, 7.45, 15.64], [0.0, 8.99, 15.64], [1.57, 10.53, 15.64], [1.57, 7.51, 17.84], [0.0, 9.05, 17.84], [1.57, 10.59, 17.84], [0.0, 12.13, 17.84], [0.0, 9.12, 20.02], [1.57, 10.7, 19.99], [0.0, 12.29, 20.04], [1.57, 7.57, 20.05], [1.57, 10.83, 22.07], [0.0, 12.4, 22.21], [1.57, 7.71, 22.3], [0.0, 9.21, 22.16], [0.0, 6.46, 24.67], [1.57, 8.07, 24.53], [0.0, 9.54, 24.32], [1.57, 10.88, 24.09], [0.0, 17.97, 6.85], [1.57, 13.35, 6.85], [0.0, 14.89, 6.85], [1.57, 16.43, 6.85], [1.57, 13.42, 9.04], [0.0, 14.96, 9.04], [1.57, 16.49, 9.04], [0.0, 18.03, 9.04], [0.0, 15.02, 11.24], [1.57, 16.56, 11.24], [0.0, 18.1, 11.24], [1.57, 13.48, 11.24], [1.57, 16.62, 13.44], [0.0, 18.16, 13.44], [1.57, 13.54, 13.44], [0.0, 15.08, 13.44], [0.0, 18.22, 15.64], [1.57, 13.6, 15.64], [0.0, 15.14, 15.64], [1.57, 16.68, 15.64], [1.57, 13.67, 17.84], [0.0, 15.21, 17.84], [1.57, 16.75, 17.84], [0.0, 18.29, 17.84], [0.0, 15.3, 20.07], [1.57, 16.81, 20.05], [0.0, 18.35, 20.02], [1.57, 13.81, 20.06], [1.57, 16.95, 22.3], [0.0, 18.45, 22.16], [1.57, 13.9, 22.38], [0.0, 15.43, 22.46], [-0.0, 12.27, 24.42], [1.57, 13.72, 24.57], [0.0, 15.69, 24.67], [1.57, 17.3, 24.53], [1.58, 8.82, 36.26], [0.01, 6.5, 36.0], [1.58, 6.51, 33.91], [3.14, 8.81, 33.9], [1.57, 8.82, 31.56], [3.14, 6.51, 31.56], [1.57, 6.5, 29.31], [0.0, 8.82, 29.26], [1.57, 8.66, 26.76], [0.0, 6.47, 27.23], [1.58, 4.2, 36.26], [0.01, 1.88, 36.0], [1.58, 1.89, 33.91], [3.14, 4.19, 33.9], [1.57, 4.2, 31.56], [3.14, 1.89, 31.56], [1.57, 1.89, 29.16], [3.14, 4.18, 29.27], [1.57, 4.3, 26.73], [0.0, 1.83, 26.98], [1.58, 18.05, 36.26], [0.01, 15.74, 36.0], [1.58, 15.74, 33.91], [3.14, 18.05, 33.9], [1.57, 18.05, 31.56], [3.14, 15.74, 31.56], [1.57, 15.74, 29.31], [3.14, 18.06, 29.26], [1.57, 17.9, 26.76], [0.0, 15.71, 27.23], [1.58, 13.43, 36.26], [0.01, 11.12, 36.0], [1.58, 11.12, 33.91], [3.14, 13.43, 33.9], [1.57, 13.43, 31.56], [3.14, 11.12, 31.56], [1.57, 11.12, 29.16], [3.14, 13.42, 29.27], [1.57, 13.54, 26.73], [0.0, 11.07, 26.98]], "largest_force_eV_per_A": 0.046}, "run_times": ["structure search with the learned potential PET-MAD and D3 (148 atoms): 106 s on 16 vCPUs (Intel Xeon).", "r²SCAN+rVV10 potentials and edges of a bulk crystal in our DFT code (4 atoms): 5 s on 16 vCPUs (AMD EPYC).", "HSE06 band edges of a bulk crystal in our DFT code (4 atoms): 9 s on 16 vCPUs (AMD EPYC).", "r²SCAN+rVV10 relaxation of a slab in our DFT code (148 atoms): 2,744 s on 60 vCPUs (Intel Xeon).", "r²SCAN+rVV10 single point of a slab in our DFT code (148 atoms): 1,681 s on 60 vCPUs (AMD EPYC).", "r²SCAN+rVV10 relaxation of a slab in our DFT code, 2 runs (40 to 108 atoms): 39 to 62 s each on 16 vCPUs (AMD EPYC).", "r²SCAN+rVV10 single point of a slab in our DFT code, 2 runs (40 to 108 atoms): 16 to 118 s each on 16 vCPUs (AMD EPYC)."]}